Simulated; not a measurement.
{"property": "energy of a planar fault", "host": "ZnO", "host_structure": "wurtzite", "fault": "inversion domain boundary of the type IDB* on (1 0 -1 0)", "condition": "10×10²⁰ free holes per cm³", "series": ["The inversion domain boundary of the type IDB* on (1 0 -1 0) in wurtzite ZnO, by free carriers"], "definition": "The energy is the excess over the perfect crystal, for each unit of the fault's area. The two elements change places across the boundary, and one side is shifted by c/2, so that as built no like atoms bond. The carriers have a uniform background of opposite charge in place of dopants, in the neutral crystal's lattice. The smearing weakens their binding, and a deep level can draw only on the carriers of this short cell.", "method": "r²SCAN, with plane waves and PAW, in a periodic cell of 88 atoms with no vacuum, and two boundaries in its 62 Å. Its structure was searched for in the unstrained neutral crystal. The learned potential PET-MAD relaxed 4 shaken starts, and 4 in cells doubled in the plane. r²SCAN relaxed the ideal structure, the potential's lowest and a shake of the best, with the atoms and the cell's third vector free. No atom was added or removed. The best was then shaken and relaxed again with the free carriers, so a quite different form that this favours would be missed. The plane waves faded out smoothly about a cutoff of 540 eV, with Gaussian smearing of 0.1 eV, and energies are taken to zero width. It was relaxed on 16×10×1 k-points, and its energy is on 31×20×2. The DFT code's search for lower electronic states ran on each final structure, and included magnetic ones. HSE06 repeated it as single points on r²SCAN's structures, at 510 eV. HSE06 took the coarser mesh, and its energies add r²SCAN's change from that to the finer one. There is no spin–orbit coupling, and no vibration or temperature. Neighbours are listed out to 2.40 Å, or to 1.22 times the nearest one's distance if that is more.", "known_errors": "Boundaries of this sort haven't been checked against measurements. Cells half as long again moved 14 faults' energies by 1.2 mJ/m² (0.5%) on average, and at most by 9 (2.5%). A search with about three times the starts changed none of 19 boundaries drawn at random. The effect of strain or of carriers hasn't been checked against measurements.", "doubts": ["Some of these results are doubtful; see the notes after them."], "fault_energy_mJ_per_m2": {"r2SCAN": 163, "HSE06": 146, "PBEsol": null, "LDA": null}, "agreement": "The methods agree on the sign. They span 17, or 11% of their mean size.", "at_the_fault_r2SCAN": {"energy_for_each_cell_of_the_plane_meV": 171.8, "area_of_that_cell_ang2": 16.86, "on_the_coarser_mesh_mJ_per_m2": 163, "expansion_along_the_normal_ang": 0.062, "nearest_inequivalent_atoms": [{"element": "Zn", "height_ang": -4.7, "neighbours_ang": "3 O at 1.970, 1 O at 1.979", "bader_charge_e": 1.3}, {"element": "O", "height_ang": -4.7, "neighbours_ang": "3 Zn at 1.969, 1 Zn at 1.979", "bader_charge_e": -1.28}, {"element": "Zn", "height_ang": -3.78, "neighbours_ang": "2 O at 1.968, 2 O at 1.977", "bader_charge_e": 1.3}, {"element": "O", "height_ang": -3.77, "neighbours_ang": "2 Zn at 1.969, 2 Zn at 1.977", "bader_charge_e": -1.28}, {"element": "O", "height_ang": -1.9, "neighbours_ang": "2 Zn at 1.952, 2 Zn at 1.978", "bader_charge_e": -1.28}, {"element": "Zn", "height_ang": -1.89, "neighbours_ang": "2 O at 1.952, 2 O at 1.978", "bader_charge_e": 1.31}, {"element": "Zn", "height_ang": -0.99, "neighbours_ang": "2 O at 1.952, 1 O at 1.969, 1 O at 2.029", "bader_charge_e": 1.3}, {"element": "O", "height_ang": -0.98, "neighbours_ang": "2 Zn at 1.952, 1 Zn at 1.969, 1 Zn at 2.029", "bader_charge_e": -1.28}]}, "perfect_crystal_r2SCAN": {"space_group": "P6_3mc (186)", "unstrained_cell_to_which_the_indices_refer": {"a_ang": 3.236, "b_ang": 3.236, "c_ang": 5.212, "alpha": 90.0, "beta": 90.0, "gamma": 120.0}, "bulk_modulus_at_fixed_shape_and_sites_GPa": 150, "unstrained_gap_eV": 1.26, "atoms": [{"element": "Zn", "neighbours_ang": "3 O at 1.970, 1 O at 1.979", "bader_charge_e": 1.3}, {"element": "O", "neighbours_ang": "3 Zn at 1.970, 1 Zn at 1.979", "bader_charge_e": -1.28}]}, "structure_r2SCAN": {"space_group": "Pnnm (58)", "cell_ang": [[3.236, 0.0, 0.0], [0.0, 5.212, 0.0], [0.0, 0.0, 61.771]], "atoms_ang": ["Zn 0.001 -0.017 0.872", "O 0.001 3.216 0.871", "Zn 1.618 2.589 1.805", "O 1.618 0.610 1.806", "Zn 1.618 -0.017 3.674", "O 1.618 3.216 3.673", "Zn 0.001 2.589 4.607", "O 0.001 0.610 4.608", "Zn 0.001 -0.017 6.476", "O 0.001 3.216 6.476", "Zn 1.618 2.588 7.408", "O 1.618 0.610 7.411", "Zn 1.618 -0.017 9.280", "O 1.618 3.215 9.278", "Zn 0.001 2.584 10.204", "O 0.001 0.608 10.213", "Zn 0.001 -0.012 12.090", "O 0.001 3.219 12.076", "Zn 1.618 2.619 12.988", "O 1.618 0.590 13.001", "O 1.618 2.653 14.957", "Zn 1.618 0.624 14.970", "O 0.001 0.024 15.882", "Zn 0.001 3.255 15.869", "O 0.001 2.635 17.745", "Zn 0.001 0.659 17.755", "O 1.618 0.028 18.681", "Zn 1.618 3.260 18.679", "O 1.618 2.634 20.548", "Zn 1.618 0.655 20.551", "O 0.001 0.027 21.483", "Zn 0.001 3.260 21.482", "O 0.001 2.633 23.350", "Zn 0.001 0.654 23.351", "O 1.618 0.027 24.285", "Zn 1.618 3.260 24.285", "O 1.618 2.633 26.153", "Zn 1.618 0.654 26.153", "O 0.001 0.027 27.087", "Zn 0.001 3.260 27.087", "O 0.001 2.633 28.955", "Zn 0.001 0.654 28.955", "O 1.618 0.028 29.889", "Zn 1.618 3.260 29.889", "O 1.618 2.633 31.757", "Zn 1.618 0.654 31.757", "O 0.001 0.027 32.691", "Zn 0.001 3.260 32.691", "O 0.001 2.633 34.559", "Zn 0.001 0.654 34.560", "O 1.618 0.027 35.494", "Zn 1.618 3.260 35.493", "O 1.618 2.633 37.361", "Zn 1.618 0.654 37.362", "O 0.001 0.028 38.297", "Zn 0.001 3.261 38.294", "O 0.001 2.634 40.163", "Zn 0.001 0.654 40.166", "O 1.618 0.030 41.099", "Zn 1.618 3.265 41.089", "O 1.618 2.630 42.962", "Zn 1.618 0.650 42.975", "O 0.001 0.047 43.887", "Zn 0.001 3.230 43.874", "Zn 0.001 0.014 45.856", "O 0.001 3.196 45.843", "Zn 1.618 2.594 46.754", "O 1.618 0.613 46.768", "Zn 1.618 -0.022 48.640", "O 1.618 3.214 48.631", "Zn 0.001 2.589 49.564", "O 0.001 0.610 49.567", "Zn 0.001 -0.017 51.436", "O 0.001 3.215 51.433", "Zn 1.618 2.589 52.368", "O 1.618 0.610 52.369", "Zn 1.618 -0.017 54.237", "O 1.618 3.216 54.236", "Zn 0.001 2.589 55.170", "O 0.001 0.610 55.171", "Zn 0.001 -0.017 57.039", "O 0.001 3.216 57.038", "Zn 1.618 2.589 57.973", "O 1.618 0.610 57.973", "Zn 1.618 -0.017 59.841", "O 1.618 3.216 59.841", "Zn 0.001 2.589 60.775", "O 0.001 0.610 60.775"]}, "notes_on_the_results": {"doubts": ["In HSE06 the DFT code warned of excitonic_instability. That is a numerical caution on a cell with little or no gap, and not a finding.", "PBEsol gave no result, as its run crashed, or ran out of time or memory.", "LDA gave no result, as its run crashed, or ran out of time or memory."]}, "run_times": ["r²SCAN relaxation of the perfect crystal, in the DFT code (4 atoms): 13 s on 8 vCPUs (AMD EPYC).", "a search of a boundary's structures on the learned potential PET-MAD (88 atoms): 73 s on 16 vCPUs (AMD EPYC).", "r²SCAN relaxation of a fault, with single points of it and of the perfect crystal, in the DFT code (88 atoms): 1,160 s on 16 vCPUs (AMD EPYC).", "r²SCAN relaxation of a fault under its strain or carriers, with single points of it and of the perfect crystal, in the DFT code, in which at least one calculation stopped for want of memory (88 atoms): 4,281 s on 32 vCPUs (Intel Xeon).", "HSE06 single points on r²SCAN's structures, in the DFT code (88 atoms): 3,130 s on 32 vCPUs (AMD EPYC).", "PBEsol search for the perfect crystal's volume, in the DFT code (4 atoms): 4 s on 8 vCPUs (AMD EPYC).", "PBEsol single points on r²SCAN's structures, in the DFT code (88 atoms): 280 s on 32 vCPUs (AMD EPYC).", "LDA search for the perfect crystal's volume, in the DFT code (4 atoms): 6 s on 8 vCPUs (AMD EPYC).", "LDA single points on r²SCAN's structures, in the DFT code (88 atoms): 585 s on 32 vCPUs (Intel Xeon)."]}